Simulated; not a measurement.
{"material": "Pnma ZrPtGe(001) on R-3m TlErS₂(0001)", "family": "metals on semiconductors and insulators", "design": {"substrate": "TlErS2", "film": "ZrPtGe", "fit": 1}, "method": "One abrupt interface between two stoichiometric slabs in vacuum, at 0 K, with the film strained to the substrate. Indices are on the axes of each space group's standard setting. Each crystal was relaxed beforehand in r²SCAN+rVV10 in VASP. The learned potential PET-MAD ranked its faces and endings, and with D3 chose the arrangement, and but for magnetic metals and some other magnets set the film's thinning and inner displacements and each slab's far face, which DFT holds as they are. r²SCAN+rVV10 in our DFT code (PAW, 480 eV, dipole correction) relaxed up to 6 Å on each side of the interface, and the same atoms of each slab alone, for up to three pairs of endings. The values are those of the pair with the highest work of separation less the cost of its two cuts, which is the potential's less what the bare slabs gain in DFT. Band edges are those of the unstrained bulk crystals in HSE06, plus any spin–orbit shift from r²SCAN in VASP, lined up by the atoms' potentials in each slab's middle, and followed to the interface along any field there.", "check_against_measurements": {"summary": "The barriers were compared with published measurements on 249 pairs, whatever face was measured and with a pair's two barriers related by its measured gap, and were 0.45 eV off for electrons and 0.53 for holes (root mean square), with the largest misses on wide gaps. Their differences between two substrates under one metal beat predicting none, though for electrons only narrowly without the gaps of over 5 eV, but those between two metals on one substrate didn't: they were 0.44 eV off against 0.38, though 70% of those measured at 0.2 eV or more had the right sign. The works were compared with those of 62 pairs, mostly from liquid drops on ceramics or glass and then raised by 28% (the median by which the solid metals' calculated surface energies exceed their liquids' measured surface tensions), and were 0.76 J/m² too high on average, most of all on nitrides, SiC and diamond, and their differences were worse than predicting none (1.04 against 0.54 J/m²). The dipole is unchecked. Where two metals' barriers were calculated to differ by 0.65 eV or more, the measured difference was typically a third of that, so a ranking of metals is the calculation's, and may not hold in real contacts. The 25 electron barriers that were calculated at 0.6 eV or less, with 1.5 eV or more for holes, were 0.5 eV too low on average. About a fifth of the library was added after this comparison: most of its magnets, ordered alloys and semimetals, every crystal of over 24 atoms, and those with Pr, Nd or a noble gas. Eleven electron barriers with those metals, seven of them Cr's, were then 0.77 eV off, or 0.43 without Cr on BN, which was 2.2 eV too low. Three more were stopped unfinished.", "properties": {"electron barrier": {"bar": "missed, with an error in a change of substrate of 0.63 eV, against a bar of 0.40 and 1.31 for predicting no change", "least_change_taken_as_resolved": "0.65 eV"}, "hole barrier": {"bar": "missed, with an error in a change of substrate of 0.80 eV, against a bar of 0.40 and 1.71 for predicting no change", "least_change_taken_as_resolved": "0.8 eV"}}, "failed": {"a barrier's change between two metals on one substrate": "an error of 0.44 eV, against a bar of 0.40 and 0.38 for predicting no change", "work of separation": "an error in a change of 1.04 J/m², against a bar of 0.45 and 0.54 for predicting no change"}}, "known_limit": "Against measurements of liquid metals on crystals with a gap, this method's works of separation did worse than predicting no change. They are those of ideal, clean faces, and can be many times the measured ones, above all on diamond, SiC and nitrides. Where our DFT code holds a lanthanide's 4f shell in the core, it uses pslibrary's PAW files with an added f projector. That projector was set by agreement with VASP, so a repeat in VASP isn't wholly independent.", "warnings": ["The 4f electrons of Er are held in the core, as for a trivalent atom, by pslibrary's PAW files with an added f projector that was set by agreement with VASP.", "Nothing tests how far the two crystals would react in time, or whether this interface could be grown. Other faces, endings or oxygen contents can give very different values."], "caution": "Some of these results are doubtful; see the notes after them.", "substrate": {"formula": "TlErS2", "space_group": "R-3m", "lattice_lengths_A": [3.945, 3.945, 22.409], "face": "(0001)", "cells_in_the_ending": 2, "outer_planes_before_relaxing": "Tl, S₂ at 2.3 Å", "on_the_relaxed_bare_face": "each element's outermost atom lies at a depth of 0.0 Å for Tl, 1.8 Å for S and 3.3 Å for Er", "hse06_gap_eV": 1.81, "r2scan_rvv10_gap_without_spin_orbit_coupling_eV": 1.59, "spin_orbit_coupling_included": true, "bare_ionisation_energy_eV": 4.13, "bare_electron_affinity_eV": 2.31}, "film": {"formula": "ZrPtGe", "space_group": "Pnma", "lattice_lengths_A": [6.677, 3.977, 7.685], "face": "(001)", "cells_in_the_ending": 1, "outer_planes_before_relaxing": "Pt, Pt at 1.0 Å, Ge at 1.4 Å, Zr at 1.9 Å", "on_the_relaxed_bare_face": "each element's outermost atom lies at a depth of 0.0 Å for Pt, 0.6 Å for Ge and 1.4 Å for Zr", "note": "The lattice lengths are the unstrained crystal's, and the bare levels the strained film's.", "bare_work_function_eV": 4.71}, "fit": "1 cell of ZrPtGe(001) on 2 of TlErS₂(0001), with [010] along [11-20], in 27.0 Å² and 42 atoms; the film is strained by +2.4% and −0.8% in the plane and −0.4% along its normal", "values": {"electron_barrier_eV": 0.61, "hole_barrier_eV": 1.2, "work_of_separation_J_per_m2": 0.95, "shortest_distance_across_A": 2.67, "interface_dipole_eV": 1.79}, "standard_errors": {}, "definitions": {"electron_barrier_eV": "The substrate's conduction edge less the Fermi level.", "hole_barrier_eV": "The Fermi level less the substrate's valence edge.", "work_of_separation_J_per_m2": "The energy to part the interface into two relaxed slabs, with the film still strained.", "shortest_distance_across_A": "The shortest distance between an atom of the substrate and one of the film.", "interface_dipole_eV": "How far joining raises the film's levels against the substrate's, from where a common vacuum level puts them."}, "search": ["the learned potential PET-MAD, with D3's dispersion, relaxed 48 placings of 3 pairs of endings, and has a work of separation of 1.01 J/m² for this one", "TlErS₂(0001) is made neutral by a partly filled outer plane, and ends, before relaxing and in 2 cells of its face, in Tl, S₂ at 2.3 Å", "ZrPtGe ends, before relaxing and in one cell of its face, in Pt, Pt at 1.0 Å, Ge at 1.4 Å, Zr at 1.9 Å", "the potential has no spin, and was given Y in place of Er"], "other_endings": ["in the same DFT with ZrPtGe ending in Pt, Ge at 0.4 Å, Zr at 0.9 Å, Zr at 1.9 Å, which ranks 0.06 J/m² behind: electron barrier 0.87 eV, hole barrier 0.95 eV, dipole +1.30 eV and work of separation 0.87 J/m², with a bare work function of 4.48 eV for ZrPtGe and Pt–Tl nearest across (its joined cell's furthest atom, of Tl, moved 0.58 Å)", "in the same DFT with ZrPtGe ending in Ge, Zr at 0.5 Å, Zr at 1.5 Å, Ge at 2.0 Å, which ranks 0.19 J/m² behind: electron barrier 0.36 eV, hole barrier 1.46 eV, dipole +1.34 eV and work of separation 0.76 J/m², with a bare work function of 4.01 eV for ZrPtGe and Zr–Tl nearest across (its joined cell's furthest atom, of Tl, moved 0.58 Å)"], "bonding": "shortest distance across 2.67 Å (Pt–S, the film's atom first); contacts within 1.17 times their covalent radii and 0.7 Å of both atoms' shortest: Pt–S 3.7 per nm² at 2.67 Å, Pt–Tl 11.1 per nm² at 2.93–3.01 Å, Zr–Tl 3.7 per nm² at 2.96 Å", "structure": {"cell_A": [[-1.973, 3.417, 0.0], [-5.918, -3.417, 0.0], [0.0, 0.0, 48.0]], "symbols": "Tl S S Er Er S S Tl Tl S S Er Er S S Tl Tl S S Er Er S S Tl Ge Zr Zr Ge Pt Pt Ge Zr Zr Ge Pt Pt Ge Zr Zr Ge Pt Pt", "substrate_atoms": 24, "positions_from_the_learned_potential_A": [[-4.04, -0.05, 7.29], [-5.89, -1.12, 9.22], [-2.01, -1.16, 9.15], [-1.96, 1.15, 10.66], [-3.96, -2.28, 10.74], [-3.92, 0.02, 12.23], [-0.03, -0.01, 12.21], [-1.97, -1.14, 14.46], [-5.92, -1.14, 14.46], [-3.95, -2.28, 16.71], [-1.97, 1.14, 16.71], [-0.0, 0.0, 18.19], [-3.95, 0.0, 18.19], [-1.97, -1.14, 19.67], [-5.92, -1.14, 19.67], [-1.97, 1.14, 21.93], [-3.95, -2.28, 21.93], [-3.94, 0.0, 24.27], [-1.99, 3.41, 24.22], [-5.94, -1.16, 25.71], [-3.93, 2.28, 25.76], [-1.98, 1.13, 27.37], [-5.92, 1.13, 27.17], [-4.12, -0.1, 29.01], [-4.82, 1.75, 40.71], [-2.29, 0.94, 40.07], [-5.02, -0.64, 39.27], [-7.71, 0.08, 39.0], [-4.12, 2.15, 38.2], [-1.42, 1.44, 37.38], [-3.77, 0.08, 36.88], [-6.45, 0.81, 36.49], [-3.44, 2.54, 35.4], [-6.71, -1.62, 34.93], [-4.46, -0.33, 34.52], [-7.15, 0.4, 33.45], [-4.84, 1.73, 33.16], [-2.14, 1.01, 32.58], [-5.13, -0.71, 31.67], [-7.63, 0.13, 30.83], [-4.08, 2.19, 30.87], [-1.53, 1.37, 29.84]], "relaxed_positions_A": [[-4.04, -0.05, 7.29], [-5.89, -1.12, 9.22], [-2.01, -1.16, 9.15], [-1.96, 1.15, 10.66], [-3.96, -2.28, 10.74], [-3.92, 0.02, 12.23], [-0.03, -0.01, 12.21], [-1.97, -1.14, 14.46], [-5.92, -1.14, 14.46], [-3.95, -2.28, 16.71], [-1.97, 1.14, 16.71], [0.0, 0.0, 18.19], [-3.95, 0.0, 18.19], [-1.97, -1.14, 19.67], [-5.92, -1.14, 19.67], [-1.97, 1.14, 21.93], [-3.95, -2.28, 21.93], [-3.91, 0.02, 24.21], [-1.95, 3.42, 24.19], [-5.91, -1.14, 25.65], [-3.9, 2.3, 25.69], [-1.93, 1.15, 27.23], [-5.89, 1.15, 27.07], [-4.07, -0.08, 28.97], [-4.87, 1.73, 40.7], [-2.34, 0.91, 40.06], [-5.06, -0.66, 39.26], [-7.76, 0.06, 38.99], [-4.17, 2.13, 38.2], [-1.46, 1.41, 37.37], [-3.82, 0.05, 36.87], [-6.5, 0.78, 36.49], [-3.49, 2.52, 35.4], [-6.75, -1.64, 34.93], [-4.51, -0.34, 34.5], [-7.2, 0.38, 33.43], [-4.87, 1.72, 33.17], [-2.17, 1.01, 32.56], [-5.13, -0.71, 31.66], [-7.62, 0.14, 30.78], [-4.14, 2.15, 30.87], [-1.57, 1.35, 29.86]], "largest_force_eV_per_A": 0.056}, "notes_on_the_results": {"warnings": ["TlErS₂'s bare levels, and so the dipole, are those of its partly filled plane, and may be far from a real surface's. So may the line-up, where the crystals hardly bond."]}, "run_times": ["structure search with the learned potential PET-MAD and D3 (42 atoms): 120 s on 16 vCPUs (AMD EPYC).", "r²SCAN+rVV10 potentials and edges of a bulk crystal in our DFT code (4 atoms): 5 s on 16 vCPUs (AMD EPYC).", "HSE06 band edges of a bulk crystal in our DFT code (4 atoms): 23 s on 16 vCPUs (AMD EPYC).", "r²SCAN+rVV10 relaxation of a slab in our DFT code, 7 runs (18 to 42 atoms): 26 to 144 s each on 16 vCPUs (AMD EPYC, Intel Xeon).", "r²SCAN+rVV10 single point of a slab in our DFT code, 7 runs (18 to 42 atoms): 25 to 201 s each on 16 vCPUs (AMD EPYC, Intel Xeon)."]}